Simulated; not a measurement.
{"formula": "Pt3V2Se8", "space_group": "Pbam", "property": "effective masses", "method": {"name": "r²SCAN without spin–orbit coupling or phonons, as the bare bands' conductivity masses, averaged over each edge's carriers at 300 K", "program": "The DFT code and BoltzTraP2 26.3.1"}, "notes": ["A carrier's mass is the harmonic mean over directions.", "The distance to the next band is the least at one k-point, among the states within 0.1 eV of the edge.", "Coordinates of k are in the reciprocal axes of the conventional cell."], "caution": "Some of these results are doubtful; see the notes after them.", "structure": {"cell": {"a": 10.767, "b": 14.961, "c": 3.55}, "sites": [["Pt", "2a", 0, 0, 0], ["Pt", "4g", 0.135, 0.276, 0], ["V", "4h", 0.2056, 0.8726, 0.5], ["Se", "4g", 0.0408, 0.8407, 0], ["Se", "4g", 0.2262, 0.994, 0], ["Se", "4h", 0.0652, 0.3777, 0.5], ["Se", "4h", 0.2376, 0.709, 0.5]], "relaxed_in": "r²SCAN", "starting_structure": "a guess, made by putting other elements into another crystal's structure, and relaxing or resizing it with learned potentials"}, "values": {"electron_mass_mₑ": 1.5, "electron_masses_by_direction_mₑ": {"along c": 0.61, "along a": 4.4, "along b": 4.8}, "electron_density_of_states_mass_mₑ": 1.8, "effective_density_of_conduction_states_at_300_K_per_cm3": 6.3e+19, "conduction_bottom_at": "zone-boundary point k = (0, 0, 0.5)", "distance_to_the_next_conduction_band_eV": 0.0, "hole_mass_mₑ": 1.5, "hole_masses_by_direction_mₑ": {"along c": 1.0, "along a": 1.6, "along b": 2.3}, "hole_density_of_states_mass_mₑ": 2.6, "effective_density_of_valence_states_at_300_K_per_cm3": 1.1e+20, "valence_top_at": "near k = (0, 0.39, 0)", "distance_to_the_next_valence_band_eV": 0.0}, "ground_state": {"method": "r²SCAN", "program": "dft", "energy_above_hull_meV_per_atom": 56, "magnetic_order": "none"}, "notes_on_the_results": {"notes": ["HSE06 puts the conduction bottom at Γ, so the electrons' masses may differ from these.", "The gap of these bands, 0.46 eV, is well under HSE06's with spin–orbit coupling, 0.81, so their edges may be other states than the real ones, or have other shapes.", "The remaining notes are on the crystal's structure and ground state.", "In r²SCAN, a gap as narrow as this crystal's is often half the real one, or less."], "on_the_method": {"known_error": "These bands' gap is far from HSE06's, which our tests don't cover, and a light band's mass can then be off by a factor of two or more."}}, "run_times": {"this_property": ["r²SCAN single point with band energies, 6 runs (26 atoms, 60 k-points): from 24 s (bands at 28 k-points) to 3.7 min (bands at 320 k-points) on 16 vCPUs (Intel Xeon), summing to 12 min.", "BoltzTraP2, band interpolation and Boltzmann transport (26 atoms, 10 bands, 466 irreducible k-points): 9 s on 4 vCPUs (AMD EPYC).", "Together these used 3.2 vCPU-hours."]}}